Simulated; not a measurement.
{"formula": "K2AtBr", "space_group": "R-3m", "property": "Bader charges", "method": {"name": "r²SCAN+rVV10, with Bader's analysis of the density", "program": "our DFT code", "known_error": "In our tests on over 100 crystals, our DFT code's and VASP's mean charges of an element differed by 0.01 e in the median, and by about 0.3 e at most, in perchlorates, where our DFT code's match a calculation with all the electrons."}, "notes": ["A Bader charge is not an oxidation state: in a salt it's usually smaller, and in an alloy it also counts how the atoms share the space.", "Our own script averages the atoms' charges, and gives any maximum of the density on a bond between two like atoms of a non-metal or metalloid to those atoms.", "The values leave out spin–orbit coupling.", "The remaining notes are on the crystal's structure and ground state.", "Nearly all the compounds of At from which the hull is built are copies of like elements' compounds, so a missing competing phase is likelier than usual.", "Spin–orbit coupling, left out unless a result names it, is strong in At. In our r²SCAN tests it raised four astatides' formation energies by 0.2 eV per At atom, lowered KAtF₄'s by as much, and narrowed the astatides' gaps by up to 0.9 eV.", "The gap in r²SCAN+rVV10 is typically 20 to 30% too narrow, by our tests.", "With spin–orbit coupling a gap in r²SCAN+rVV10 is usually too narrow, so it needn't be nearer the real one than the gap without."], "structure": {"cell": {"a": 4.84, "c": 23.853}, "sites": [["K", "6c", 0, 0, 0.2417], ["At", "3a", 0, 0, 0], ["Br", "3b", 0, 0, 0.5]], "relaxed_in": "r²SCAN+rVV10", "starting_structure": "a guess, made by putting other elements into another crystal's structure, with its cell estimated from like compounds, by learned potentials and a fit to DFT's volumes"}, "values": {"mean_charges_e": {"K": 0.83, "At": -0.8, "Br": -0.85}, "mean_basin_volumes_Å3": {"K": 22.8, "At": 65.3, "Br": 50.0}}, "ground_state": {"method": "r²SCAN+rVV10", "program": "our DFT code", "energy_above_hull_meV_per_atom": 11, "magnetic_order": "none"}, "run_times": {"this_property": ["Our DFT code, r²SCAN+rVV10 single point with Bader charges (4 atoms, 256 k-points): 23 s on 4 vCPUs (Intel Xeon)."]}}